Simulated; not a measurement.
{"series": "Selective deposition: each precursor on a layer of SiMe₃(NMe₂) [(dimethylamino)trimethylsilane] on bare cubic TaN(100), distorted", "what_changes": "the precursor", "about": "These values are gathered from the members' own records, and the series may have further members that aren't given here. A pair of members is compared in the methods that have both. The methods disagree on it if two put it in opposite orders, each by more than any stated margin, and it's otherwise too close to tell if one is within that margin. Signs are counted likewise. A percentage is null where the mean size is within the margin. Agreement between methods doesn't show that they're right.", "quantities": [{"quantity": "the whole precursor's adsorption energy on the full layer, in eV", "methods_and_checks": ["Plane-wave PAW DFT on slabs in the DFT code. Learned potentials proposed the structures, r²SCAN+rVV10 converged them, and any other method is a single point on those. Energies have no zero-point terms. Each member has the fastest of its searched reactions, by transition-state theory at 250 °C and 10 Pa, so the sort can change along the series. A product can fall back until its by-product leaves, or until a further step uses it up, which is assumed to take a second. An H atom that splits off an arriving molecule on a metal is assumed not to return. The layer is one packing in a small periodic cell, on an ideal slab, and a missing molecule repeats in every cell. A real layer has a range of gaps, and boundaries and dirt, and can spread aside to make room. A co-reactant can also change it, as by hydrolysing a silane's remaining ligands. So these numbers don't say whether a real film grows. No barrier in a layer has been checked against a measurement. Forty cases on layers were searched again, from another seed and with twice the effort. In r²SCAN+rVV10, 76 bound states moved by 0.06 eV on average (5% of the binding), and three were lower by 0.2 to 0.9 eV. 126 reactions' tops moved by 0.15 eV (13% of their mean distance from the gas's level): 12 were lower by 0.2 to 1.3 eV, and 14 higher by 0.2 to 1.0. So the fastest rate at 250 °C moved over a hundredfold on 17 of 75 faces. Both searches share their potentials and their rules for sites, and can miss the same path. These are calculated steps on ideal slabs, and no forecast of whether or where a film grows, even where the methods agree. A rule that we built on such steps called 22 of 50 published cases of selective deposition rightly (44%), where always saying “no selectivity” gets 25. Our TaN(100) has only three planes, which may be too few. "], "members": [{"member": "Hf(NMe₂)₄ [tetrakis(dimethylamido)hafnium]", "r²SCAN+rVV10": -0.98, "rev-vdW-DF2": -0.85, "optB88-vdW": -1.21}, {"member": "MoCl₅ [molybdenum pentachloride]", "r²SCAN+rVV10": -6.67, "rev-vdW-DF2": -5.87, "optB88-vdW": -6.01}, {"member": "Ru(EtCp)₂ [bis(ethylcyclopentadienyl)ruthenium]", "r²SCAN+rVV10": -1.12, "rev-vdW-DF2": -0.96, "optB88-vdW": -1.34}, {"member": "Ta(NMe₂)₅ [pentakis(dimethylamido)tantalum]", "r²SCAN+rVV10": -1.16, "rev-vdW-DF2": -1.0, "optB88-vdW": -1.44}]}, {"quantity": "the energy of the fastest reaction's top on the full layer, from the reactants, in eV"}, {"quantity": "the whole precursor's adsorption energy on the layer with one molecule missing, in eV", "methods_and_checks": ["Plane-wave PAW DFT on slabs in the DFT code. Learned potentials proposed the structures, r²SCAN+rVV10 converged them, and any other method is a single point on those. Energies have no zero-point terms. Each member has the fastest of its searched reactions, by transition-state theory at 250 °C and 10 Pa, so the sort can change along the series. A product can fall back until its by-product leaves, or until a further step uses it up, which is assumed to take a second. An H atom that splits off an arriving molecule on a metal is assumed not to return. The layer is one packing in a small periodic cell, on an ideal slab, and a missing molecule repeats in every cell. A real layer has a range of gaps, and boundaries and dirt, and can spread aside to make room. A co-reactant can also change it, as by hydrolysing a silane's remaining ligands. So these numbers don't say whether a real film grows. No barrier in a layer has been checked against a measurement. Forty cases on layers were searched again, from another seed and with twice the effort. In r²SCAN+rVV10, 76 bound states moved by 0.06 eV on average (5% of the binding), and three were lower by 0.2 to 0.9 eV. 126 reactions' tops moved by 0.15 eV (13% of their mean distance from the gas's level): 12 were lower by 0.2 to 1.3 eV, and 14 higher by 0.2 to 1.0. So the fastest rate at 250 °C moved over a hundredfold on 17 of 75 faces. Both searches share their potentials and their rules for sites, and can miss the same path. These are calculated steps on ideal slabs, and no forecast of whether or where a film grows, even where the methods agree. A rule that we built on such steps called 22 of 50 published cases of selective deposition rightly (44%), where always saying “no selectivity” gets 25. Our TaN(100) has only three planes, which may be too few. "], "members": [{"member": "Hf(NMe₂)₄ [tetrakis(dimethylamido)hafnium]", "r²SCAN+rVV10": -1.71, "rev-vdW-DF2": -1.07, "optB88-vdW": -1.48}, {"member": "MoCl₅ [molybdenum pentachloride]", "r²SCAN+rVV10": -7.79, "rev-vdW-DF2": -6.98, "optB88-vdW": -7.11}, {"member": "Ru(EtCp)₂ [bis(ethylcyclopentadienyl)ruthenium]", "r²SCAN+rVV10": -1.12, "rev-vdW-DF2": -0.91, "optB88-vdW": -1.24}, {"member": "Ta(NMe₂)₅ [pentakis(dimethylamido)tantalum]", "r²SCAN+rVV10": -1.16, "rev-vdW-DF2": -0.93, "optB88-vdW": -1.32}]}, {"quantity": "the energy of the fastest reaction's top on the layer with one molecule missing, from the reactants, in eV"}]}